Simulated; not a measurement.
{"material": "R-3c AlF₃(0001) on C2/c Ta₂O₅(100)", "family": "junctions of semiconductors and insulators", "design": {"substrate": "Ta2O5", "film": "AlF3", "fit": 1}, "method": "One abrupt interface between two stoichiometric slabs in vacuum, at 0 K, with the film strained to the substrate. Indices are on the axes of each space group's standard setting. Each crystal was relaxed beforehand in r²SCAN+rVV10 in VASP. The learned potential PET-MAD ranked its faces and endings, and with D3 chose the arrangement, and but for magnetic metals and some other magnets set the film's thinning and inner displacements and each slab's far face, which DFT holds as they are. r²SCAN+rVV10 in our DFT code (PAW, 480 eV, dipole correction) relaxed up to 6 Å on each side of the interface, and the same atoms of each slab alone, for up to three pairs of endings. The values are those of the pair with the highest work of separation less the cost of its two cuts, which is the potential's less what the bare slabs gain in DFT. That pair's bare film is then compared, by its shape, with a table, made once beforehand, of the substrates that this library's calculations relaxed for the same cut of its face. Here the most like of them lies clearly above the lowest in a cell that tiles this one, of those with no more paired anions. So the film is also started from that lowest slab, strained to fit, and relaxed and run in the same way as the search's. It ends 0.16 J/m² lower, so the work of separation, the film's bare levels and the dipole are that film's. The field that carries the film's band edges to the interface in the joined cell is still fitted with the search's own film. Band edges are those of the unstrained bulk crystals in HSE06, plus any spin–orbit shift, lined up by the atoms' potentials in each slab's middle, and followed to the interface along any field there. The spin–orbit shifts of Ta₂O₅ are from r²SCAN in VASP.", "check_against_measurements": {"summary": "The valence offsets were compared with published measurements on 103 pairs, whatever face was measured, and the conduction offsets on 40, many of them derived from measured gaps. They were 0.91 and 0.93 eV off (root mean square). Half of the valence offsets were within 0.38 eV, but 19 missed by over 1 eV, and the worst by 3.9 eV. Sorted afterwards, those with a face that is said to be made neutral by a partly filled plane, or with a warning of a field, did no better than predicting no change, and those with a gap of over 6 eV were about 1.2 eV off. The work and the dipole are unchecked. About a fifth of the library was added after this comparison: most of its magnets, ordered alloys and semimetals, every crystal of over 24 atoms, and those with Pr, Nd or a noble gas.", "properties": {"valence offset": {"bar": "missed, with a mean error in a change of 0.92 eV, against a bar of 0.35 and 1.76 for predicting no change", "least_change_taken_as_resolved": "0.95 eV"}, "conduction offset": {"bar": "missed, with a mean error in a change of 0.70 eV, against a bar of 0.35 and 1.42 for predicting no change", "least_change_taken_as_resolved": "0.95 eV"}}}, "known_limit": "Our DFT code often warns that a k-mesh, which is shifted off Γ, lacks the crystal's symmetry. For 107 bulk crystals with that warning, the HSE06 gaps were within 0.1 eV of VASP's. Its effect on the slabs is untested.", "warnings": ["This is the B form of Ta₂O₅, which is made under pressure, and not the form of usual films.", "Nothing tests how far the two crystals would react in time, or whether this interface could be grown. Other faces, endings or oxygen contents can give very different values."], "caution": "Some of these results are doubtful; see the notes after them.", "substrate": {"formula": "Ta2O5", "space_group": "C2/c", "lattice_lengths_A": [12.798, 4.838, 5.511], "face": "(100)", "cells_in_the_ending": 1, "outer_planes_before_relaxing": "O₂, Ta₂ at 0.8 Å, O₂ at 1.2 Å, O₂ at 2.5 Å", "on_the_relaxed_bare_face": "each element's outermost atom lies at a depth of 0.0 Å for O and 0.8 Å for Ta", "hse06_gap_eV": 4.66, "r2scan_rvv10_gap_without_spin_orbit_coupling_eV": 3.68, "spin_orbit_coupling_included": true, "bare_ionisation_energy_eV": 8.87, "bare_electron_affinity_eV": 4.2}, "film": {"formula": "AlF3", "space_group": "R-3c", "lattice_lengths_A": [4.795, 4.795, 12.48], "face": "(0001)", "cells_in_the_ending": 2, "outer_planes_before_relaxing": "F₃, Al₂ at 1.0 Å, F₆ at 2.1 Å", "on_the_relaxed_bare_face": "each element's outermost atom lies at a depth of 0.0 Å for F and 1.1 Å for Al", "note": "The lattice lengths are the unstrained crystal's, and the bare levels the strained film's.", "hse06_gap_eV": 10.75, "r2scan_rvv10_gap_without_spin_orbit_coupling_eV": 9.22, "spin_orbit_coupling_included": false, "bare_ionisation_energy_eV": 14.0, "bare_electron_affinity_eV": 3.26}, "fit": "4 cells of AlF₃(0001) on 3 of Ta₂O₅(100), with [11-20] along [010], in 80.0 Å² and 270 atoms; the film is strained by +0.9% and −0.5% in the plane and −0.3% along its normal", "values": {"valence_offset_eV": -3.21, "conduction_offset_eV": 2.87, "work_of_separation_J_per_m2": 1.27, "shortest_distance_across_A": 1.81, "interface_dipole_eV": 1.93, "alignment": "straddling (type I), with the lower conduction edge in Ta₂O₅ and the higher valence edge in Ta₂O₅"}, "standard_errors": {}, "definitions": {"valence_offset_eV": "The film's valence edge less the substrate's.", "conduction_offset_eV": "The film's conduction edge less the substrate's.", "work_of_separation_J_per_m2": "The energy to part the interface into two relaxed slabs, with the film still strained.", "shortest_distance_across_A": "The shortest distance between an atom of the substrate and one of the film.", "interface_dipole_eV": "How far joining raises the film's levels against the substrate's, from where a common vacuum level puts them."}, "search": ["the learned potential PET-MAD, with D3's dispersion, relaxed 32 placings of 2 pairs of endings, and has a work of separation of 1.30 J/m² for this one, against its own bare slabs", "Ta₂O₅ ends, before relaxing and in one cell of its face, in O₂, Ta₂ at 0.8 Å, O₂ at 1.2 Å, O₂ at 2.5 Å", "AlF₃(0001) is made neutral by a partly filled outer plane, and ends, before relaxing and in 2 cells of its face, in F₃, Al₂ at 1.0 Å, F₆ at 2.1 Å"], "other_endings": ["with AlF₃ ending in F, Al at 1.0 Å, F₅ at 2.1 Å, the search's own cells rank 0.50 J/m² behind in the same DFT, and that pair was taken no further"], "bonding": "shortest distance across 1.81 Å (Al–O, the film's atom first); contacts within 1.17 times their covalent radii and 0.7 Å of both atoms' shortest: Al–O 3.8 per nm² at 1.81–1.89 Å, F–Ta 7.5 per nm² at 2.11–2.19 Å", "structure": {"cell_A": [[4.838, 0.0, 0.0], [0.0, 16.533, 0.0], [0.0, 0.0, 51.2]], "symbols": "O O Ta Ta O O O O O O Ta Ta O O O O Ta Ta O O O O O O Ta Ta O O O O Ta Ta O O O O O O Ta Ta O O O O Ta Ta O O O O O O Ta Ta O O O O Ta Ta O O O O O O Ta Ta O O O O Ta Ta O O O O O O Ta Ta O O O O Ta Ta O O O O O O Ta Ta O O O O Ta Ta O O O O O O Ta Ta O O O O Ta Ta O O O O O O Ta Ta O O F F F Al Al F F F F F F Al Al F F F F F F Al Al F F F F F F Al Al F F F F F F Al Al F F F F F F Al Al F F F F F F Al Al F F F F F F Al Al F F F F F F Al Al F F F F F F Al Al F F F F F F Al Al F F F F F F Al Al F F F F F F Al Al F F F F F F Al Al F F F F F F Al Al F F F F F F Al Al F F F F F F Al Al F F F F F F Al Al F F F", "substrate_atoms": 126, "positions_from_the_learned_potential_A": [[0.14, 5.14, 6.76], [4.69, 2.39, 6.76], [1.07, 3.65, 7.57], [3.75, 0.89, 7.57], [2.27, 2.12, 7.57], [2.56, 4.88, 7.57], [4.34, 0.99, 9.36], [0.49, 3.74, 9.36], [2.7, 2.86, 10.7], [2.14, 0.11, 10.7], [3.64, 1.34, 11.1], [1.2, 4.09, 11.1], [4.49, 5.05, 11.91], [0.35, 2.29, 11.91], [2.77, 1.22, 13.01], [2.07, 3.98, 13.01], [3.61, 4.94, 13.83], [1.23, 2.19, 13.83], [4.56, 3.41, 14.22], [0.27, 0.66, 14.22], [1.96, 2.55, 15.56], [2.88, 5.3, 15.56], [0.27, 4.44, 16.91], [4.56, 1.68, 16.91], [1.23, 2.91, 17.29], [3.61, 0.15, 17.29], [2.07, 1.12, 18.11], [2.77, 3.88, 18.11], [0.34, 2.81, 19.23], [4.5, 0.05, 19.21], [1.2, 1.01, 20.01], [3.66, 3.78, 20.06], [2.14, 4.99, 20.42], [2.7, 2.24, 20.41], [4.34, 4.18, 21.82], [0.45, 1.34, 21.75], [2.61, 0.2, 23.12], [2.36, 2.93, 23.15], [3.69, 4.22, 23.61], [1.16, 1.49, 23.48], [4.82, 2.76, 24.29], [4.76, 5.61, 24.69], [0.14, 10.65, 6.76], [4.69, 7.9, 6.76], [1.07, 9.16, 7.57], [3.75, 6.4, 7.57], [2.27, 7.63, 7.57], [2.56, 10.39, 7.57], [4.34, 6.5, 9.36], [0.49, 9.25, 9.36], [2.7, 8.37, 10.7], [2.14, 5.62, 10.7], [3.64, 6.85, 11.1], [1.2, 9.61, 11.1], [4.49, 10.56, 11.91], [0.35, 7.8, 11.91], [2.77, 6.73, 13.01], [2.07, 9.49, 13.01], [3.61, 10.45, 13.83], [1.23, 7.7, 13.83], [4.56, 8.93, 14.22], [0.27, 6.17, 14.22], [1.96, 8.06, 15.56], [2.88, 10.81, 15.56], [0.27, 9.95, 16.91], [4.56, 7.19, 16.91], [1.23, 8.42, 17.29], [3.61, 5.66, 17.29], [2.07, 6.63, 18.11], [2.77, 9.39, 18.11], [0.34, 8.3, 19.2], [4.49, 5.55, 19.21], [1.19, 6.51, 20.02], [3.63, 9.27, 20.0], [2.13, 10.5, 20.39], [2.69, 7.74, 20.41], [4.4, 9.64, 21.71], [0.42, 6.81, 21.74], [2.41, 5.65, 23.42], [2.2, 8.49, 23.08], [3.7, 9.75, 23.46], [1.14, 7.07, 23.48], [4.55, 8.2, 24.22], [4.82, 11.08, 24.28], [0.14, 16.16, 6.76], [4.69, 13.41, 6.76], [1.07, 14.67, 7.57], [3.75, 11.91, 7.57], [2.27, 13.14, 7.57], [2.56, 15.9, 7.57], [4.34, 12.01, 9.36], [0.49, 14.76, 9.36], [2.7, 13.89, 10.7], [2.14, 11.13, 10.7], [3.64, 12.36, 11.1], [1.2, 15.12, 11.1], [4.49, 16.07, 11.91], [0.35, 13.31, 11.91], [2.77, 12.24, 13.01], [2.07, 15.0, 13.01], [3.61, 15.97, 13.83], [1.23, 13.21, 13.83], [4.56, 14.44, 14.22], [0.27, 11.68, 14.22], [1.96, 13.57, 15.56], [2.88, 16.33, 15.56], [0.27, 15.46, 16.91], [4.56, 12.7, 16.91], [1.23, 13.93, 17.29], [3.61, 11.17, 17.29], [2.07, 12.14, 18.11], [2.77, 14.9, 18.11], [0.35, 13.83, 19.21], [4.49, 11.08, 19.21], [1.18, 12.04, 20.05], [3.66, 14.78, 20.04], [2.15, 16.01, 20.41], [2.7, 13.26, 20.41], [4.39, 15.12, 21.78], [0.46, 12.45, 21.78], [2.43, 11.16, 23.09], [2.49, 13.84, 23.29], [3.67, 15.26, 23.53], [1.16, 12.44, 23.56], [0.16, 14.0, 24.61], [0.24, 16.47, 24.47], [0.05, 3.83, 44.44], [1.93, 1.35, 43.85], [2.7, 15.38, 44.27], [0.06, 3.82, 42.84], [2.37, 16.46, 43.07], [3.48, 0.81, 41.97], [0.96, 16.43, 41.96], [0.5, 2.44, 41.92], [1.03, 4.98, 42.03], [3.37, 4.15, 42.06], [2.93, 14.95, 41.87], [0.03, 1.0, 40.89], [2.47, 5.29, 40.92], [1.49, 1.31, 39.87], [3.89, 2.14, 39.87], [4.34, 16.2, 39.84], [3.93, 5.43, 39.87], [1.47, 6.31, 39.85], [1.98, 3.82, 39.93], [2.44, 2.44, 38.84], [0.02, 14.83, 38.82], [0.99, 15.94, 37.79], [3.41, 15.09, 37.79], [2.94, 1.05, 37.79], [3.41, 3.54, 37.79], [0.99, 2.69, 37.79], [0.52, 5.18, 37.79], [2.44, 16.2, 36.75], [0.02, 3.8, 36.75], [3.89, 16.47, 35.72], [1.48, 0.78, 35.71], [1.95, 14.82, 35.72], [1.47, 4.07, 35.72], [3.9, 4.91, 35.71], [4.36, 2.43, 35.72], [0.02, 1.05, 34.68], [2.44, 5.18, 34.68], [3.41, 6.29, 33.64], [0.99, 5.45, 33.64], [0.52, 16.21, 33.64], [0.99, 2.16, 33.64], [3.41, 1.31, 33.64], [2.94, 3.81, 33.64], [0.02, 14.83, 32.6], [2.44, 2.43, 32.6], [1.47, 15.09, 31.57], [3.9, 15.93, 31.56], [4.36, 5.18, 31.57], [3.89, 2.69, 31.57], [1.48, 3.54, 31.56], [1.95, 1.05, 31.57], [2.46, 16.17, 30.51], [0.04, 3.79, 30.54], [1.07, 4.92, 29.63], [3.51, 4.12, 29.41], [2.94, 14.85, 29.43], [3.44, 0.71, 29.37], [0.99, 16.41, 29.48], [0.47, 2.37, 29.51], [2.42, 5.22, 28.48], [0.1, 0.96, 28.4], [3.67, 5.57, 27.21], [1.22, 6.11, 27.54], [1.83, 3.74, 27.65], [1.66, 1.35, 27.59], [4.08, 2.19, 27.31], [4.72, 16.28, 27.07], [0.82, 15.23, 25.78], [2.54, 2.54, 26.6], [2.81, 3.88, 25.52], [2.54, 15.41, 25.39], [2.26, 1.46, 25.31], [0.05, 12.09, 44.44], [1.93, 9.61, 43.85], [2.7, 7.11, 44.27], [0.06, 12.09, 42.84], [2.37, 8.19, 43.07], [3.48, 9.08, 41.97], [0.96, 8.16, 41.96], [0.5, 10.71, 41.92], [1.03, 13.25, 42.03], [3.37, 12.41, 42.06], [2.93, 6.68, 41.87], [0.03, 9.27, 40.89], [2.47, 13.56, 40.92], [1.49, 9.58, 39.87], [3.89, 10.4, 39.87], [4.34, 7.93, 39.84], [3.93, 13.69, 39.87], [1.47, 14.58, 39.85], [1.98, 12.09, 39.93], [2.44, 10.7, 38.84], [0.02, 6.56, 38.82], [0.99, 7.67, 37.79], [3.41, 6.82, 37.79], [2.94, 9.32, 37.79], [3.41, 11.8, 37.79], [0.99, 10.96, 37.79], [0.52, 13.45, 37.79], [2.44, 7.94, 36.75], [0.02, 12.07, 36.75], [3.89, 8.2, 35.72], [1.48, 9.05, 35.71], [1.95, 6.56, 35.72], [1.47, 12.34, 35.72], [3.9, 13.18, 35.71], [4.36, 10.69, 35.72], [0.02, 9.32, 34.68], [2.44, 13.45, 34.68], [3.41, 14.56, 33.64], [0.99, 13.71, 33.64], [0.52, 7.94, 33.64], [0.99, 10.43, 33.64], [3.41, 9.58, 33.64], [2.94, 12.07, 33.64], [0.02, 6.56, 32.6], [2.44, 10.69, 32.6], [1.47, 6.83, 31.57], [3.9, 7.67, 31.56], [4.36, 13.45, 31.57], [3.89, 10.96, 31.57], [1.48, 11.8, 31.56], [1.95, 9.31, 31.57], [2.42, 7.95, 30.52], [0.02, 12.08, 30.51], [0.99, 13.26, 29.56], [3.39, 12.34, 29.54], [2.95, 6.59, 29.46], [3.37, 9.02, 29.4], [0.96, 8.17, 29.43], [0.47, 10.64, 29.51], [2.42, 13.44, 28.42], [4.83, 9.3, 28.4], [3.71, 13.47, 27.31], [1.36, 14.4, 27.27], [1.72, 11.91, 27.76], [1.41, 9.58, 27.34], [3.91, 10.51, 27.39], [4.37, 7.98, 27.17], [0.08, 6.53, 26.24], [2.39, 10.86, 26.57], [2.15, 12.17, 25.44], [1.59, 7.24, 25.54], [2.69, 9.73, 25.31]], "relaxed_positions_A": [[0.14, 5.14, 6.76], [4.69, 2.39, 6.76], [1.07, 3.65, 7.57], [3.75, 0.89, 7.57], [2.27, 2.12, 7.57], [2.56, 4.88, 7.57], [4.34, 0.99, 9.36], [0.49, 3.74, 9.36], [2.7, 2.86, 10.7], [2.14, 0.11, 10.7], [3.64, 1.34, 11.1], [1.2, 4.09, 11.1], [4.49, 5.05, 11.91], [0.35, 2.29, 11.91], [2.77, 1.22, 13.01], [2.07, 3.98, 13.01], [3.61, 4.94, 13.83], [1.23, 2.19, 13.83], [4.56, 3.41, 14.22], [0.27, 0.66, 14.22], [1.96, 2.55, 15.56], [2.88, 5.3, 15.56], [0.27, 4.44, 16.91], [4.56, 1.68, 16.91], [1.23, 2.91, 17.29], [3.61, 0.15, 17.29], [2.07, 1.12, 18.11], [2.77, 3.88, 18.11], [0.34, 2.81, 19.22], [4.5, 0.05, 19.21], [1.2, 1.02, 20.02], [3.66, 3.78, 20.06], [2.15, 5.0, 20.42], [2.69, 2.25, 20.42], [4.36, 4.16, 21.82], [0.43, 1.33, 21.75], [2.6, 0.15, 23.11], [2.38, 2.88, 23.15], [3.69, 4.2, 23.6], [1.16, 1.47, 23.48], [4.83, 2.75, 24.29], [4.74, 5.59, 24.69], [0.14, 10.65, 6.76], [4.69, 7.9, 6.76], [1.07, 9.16, 7.57], [3.75, 6.4, 7.57], [2.27, 7.63, 7.57], [2.56, 10.39, 7.57], [4.34, 6.5, 9.36], [0.49, 9.25, 9.36], [2.7, 8.37, 10.7], [2.14, 5.62, 10.7], [3.64, 6.85, 11.1], [1.2, 9.61, 11.1], [4.49, 10.56, 11.91], [0.35, 7.8, 11.91], [2.77, 6.73, 13.01], [2.07, 9.49, 13.01], [3.61, 10.45, 13.83], [1.23, 7.7, 13.83], [4.56, 8.93, 14.22], [0.27, 6.17, 14.22], [1.96, 8.06, 15.56], [2.88, 10.81, 15.56], [0.27, 9.95, 16.91], [4.56, 7.19, 16.91], [1.23, 8.42, 17.29], [3.61, 5.66, 17.29], [2.07, 6.63, 18.11], [2.77, 9.39, 18.11], [0.34, 8.31, 19.21], [4.48, 5.55, 19.21], [1.18, 6.52, 20.02], [3.64, 9.28, 20.01], [2.14, 10.52, 20.4], [2.67, 7.76, 20.41], [4.42, 9.62, 21.72], [0.4, 6.8, 21.74], [2.38, 5.59, 23.41], [2.23, 8.43, 23.07], [3.71, 9.72, 23.47], [1.13, 7.04, 23.48], [4.57, 8.18, 24.24], [4.81, 11.06, 24.28], [0.14, 16.16, 6.76], [4.69, 13.41, 6.76], [1.07, 14.67, 7.57], [3.75, 11.91, 7.57], [2.27, 13.14, 7.57], [2.56, 15.9, 7.57], [4.34, 12.01, 9.36], [0.49, 14.76, 9.36], [2.7, 13.89, 10.7], [2.14, 11.13, 10.7], [3.64, 12.36, 11.1], [1.2, 15.12, 11.1], [4.49, 16.07, 11.91], [0.35, 13.31, 11.91], [2.77, 12.24, 13.01], [2.07, 15.0, 13.01], [3.61, 15.97, 13.83], [1.23, 13.21, 13.83], [4.56, 14.44, 14.22], [0.27, 11.68, 14.22], [1.96, 13.57, 15.56], [2.88, 16.33, 15.56], [0.27, 15.46, 16.91], [4.56, 12.7, 16.91], [1.23, 13.93, 17.29], [3.61, 11.17, 17.29], [2.07, 12.14, 18.11], [2.77, 14.9, 18.11], [0.35, 13.83, 19.22], [4.49, 11.08, 19.22], [1.18, 12.05, 20.05], [3.66, 14.79, 20.04], [2.16, 16.03, 20.41], [2.69, 13.28, 20.41], [4.41, 15.11, 21.77], [0.46, 12.44, 21.79], [2.4, 11.1, 23.09], [2.52, 13.79, 23.3], [3.67, 15.24, 23.52], [1.16, 12.42, 23.56], [0.17, 13.97, 24.6], [0.23, 16.44, 24.47], [0.05, 3.82, 44.43], [1.93, 1.34, 43.83], [2.7, 15.37, 44.25], [0.06, 3.81, 42.82], [2.37, 16.45, 43.05], [3.48, 0.8, 41.96], [0.96, 16.42, 41.94], [0.5, 2.43, 41.9], [1.03, 4.98, 42.01], [3.37, 4.14, 42.05], [2.93, 14.94, 41.85], [0.03, 0.99, 40.88], [2.47, 5.28, 40.91], [1.49, 1.3, 39.86], [3.89, 2.13, 39.85], [4.34, 16.19, 39.83], [3.93, 5.42, 39.86], [1.47, 6.3, 39.84], [1.98, 3.81, 39.92], [2.44, 2.43, 38.82], [0.02, 14.82, 38.8], [0.99, 15.93, 37.78], [3.41, 15.08, 37.77], [2.94, 1.04, 37.77], [3.41, 3.53, 37.78], [0.99, 2.68, 37.77], [0.52, 5.18, 37.77], [2.44, 16.19, 36.74], [0.02, 3.79, 36.74], [3.89, 16.46, 35.7], [1.48, 0.77, 35.7], [1.95, 14.82, 35.7], [1.47, 4.06, 35.7], [3.9, 4.9, 35.7], [4.36, 2.42, 35.7], [0.02, 1.04, 34.66], [2.44, 5.17, 34.66], [3.41, 6.28, 33.63], [0.99, 5.44, 33.62], [0.52, 16.2, 33.62], [0.99, 2.15, 33.63], [3.41, 1.3, 33.62], [2.94, 3.8, 33.62], [0.02, 14.82, 32.59], [2.44, 2.42, 32.59], [1.47, 15.08, 31.55], [3.9, 15.93, 31.55], [4.36, 5.17, 31.55], [3.89, 2.68, 31.55], [1.48, 3.53, 31.55], [1.95, 1.04, 31.55], [2.45, 16.17, 30.5], [0.04, 3.78, 30.53], [1.06, 4.92, 29.62], [3.52, 4.13, 29.39], [2.94, 14.83, 29.42], [3.43, 0.7, 29.35], [0.98, 16.41, 29.48], [0.47, 2.37, 29.5], [2.41, 5.21, 28.47], [0.1, 0.96, 28.4], [3.65, 5.58, 27.19], [1.19, 6.09, 27.54], [1.83, 3.73, 27.63], [1.65, 1.35, 27.59], [4.08, 2.17, 27.29], [4.73, 16.26, 27.07], [0.81, 15.21, 25.78], [2.53, 2.52, 26.59], [2.81, 3.86, 25.52], [2.54, 15.38, 25.39], [2.26, 1.43, 25.32], [0.05, 12.08, 44.43], [1.93, 9.6, 43.83], [2.7, 7.1, 44.25], [0.06, 12.08, 42.82], [2.37, 8.19, 43.05], [3.48, 9.07, 41.96], [0.96, 8.15, 41.94], [0.5, 10.7, 41.9], [1.03, 13.24, 42.01], [3.37, 12.4, 42.05], [2.93, 6.67, 41.85], [0.03, 9.26, 40.88], [2.47, 13.55, 40.91], [1.49, 9.57, 39.86], [3.89, 10.4, 39.85], [4.34, 7.92, 39.83], [3.93, 13.68, 39.86], [1.47, 14.57, 39.84], [1.98, 12.08, 39.92], [2.44, 10.69, 38.82], [0.02, 6.55, 38.8], [0.99, 7.66, 37.78], [3.41, 6.81, 37.77], [2.94, 9.31, 37.77], [3.41, 11.79, 37.78], [0.99, 10.95, 37.77], [0.52, 13.44, 37.77], [2.44, 7.93, 36.74], [0.02, 12.06, 36.74], [3.89, 8.2, 35.7], [1.48, 9.04, 35.7], [1.95, 6.55, 35.7], [1.47, 12.33, 35.7], [3.9, 13.17, 35.7], [4.36, 10.68, 35.7], [0.02, 9.31, 34.66], [2.44, 13.44, 34.66], [3.41, 14.55, 33.63], [0.99, 13.7, 33.62], [0.52, 7.93, 33.62], [0.99, 10.42, 33.63], [3.41, 9.57, 33.62], [2.94, 12.06, 33.62], [0.02, 6.55, 32.59], [2.44, 10.68, 32.59], [1.47, 6.82, 31.55], [3.9, 7.66, 31.55], [4.36, 13.44, 31.55], [3.89, 10.95, 31.55], [1.48, 11.79, 31.55], [1.95, 9.3, 31.55], [2.42, 7.94, 30.51], [0.02, 12.08, 30.5], [0.99, 13.25, 29.55], [3.39, 12.33, 29.53], [2.95, 6.59, 29.44], [3.37, 9.01, 29.4], [0.96, 8.16, 29.43], [0.47, 10.63, 29.5], [2.43, 13.43, 28.41], [4.83, 9.29, 28.4], [3.71, 13.47, 27.3], [1.36, 14.38, 27.27], [1.73, 11.9, 27.75], [1.41, 9.57, 27.34], [3.91, 10.51, 27.39], [4.38, 7.97, 27.17], [0.07, 6.52, 26.23], [2.4, 10.83, 26.57], [2.15, 12.14, 25.44], [1.61, 7.19, 25.53], [2.7, 9.69, 25.32]], "largest_force_eV_per_A": 0.127}, "notes_on_the_results": {"warnings": ["AlF₃'s bare levels, and so the dipole, are those of its partly filled plane, and may be far from a real surface's. So may the line-up, where the crystals hardly bond.", "The joined cell has rearranged, moving an atom of F in AlF₃ by 2.2 Å, and another search could end elsewhere.", "Alone, the slab of AlF₃ has rearranged, moving an atom of F by 2.9 Å. Its bare levels are that slab's, and the work is measured against it.", "The joined cell is the search's own, and wasn't started again from the lower bare film, so it may not be the lowest. A lower one would have a higher work, and could have another line-up and dipole.", "The comparison with measurements had each search's own bare slabs and joined cell, so it doesn't test a work that is found this way."]}, "run_times": ["structure search with the learned potential PET-MAD and D3 (270 atoms): 1,387 s on 16 vCPUs (AMD EPYC).", "r²SCAN+rVV10 potentials and edges of a bulk crystal in our DFT code, 2 runs (8 to 14 atoms): 9 s each on 16 vCPUs (AMD EPYC, Intel Xeon).", "HSE06 band edges of a bulk crystal in our DFT code, 2 runs (8 to 14 atoms): 10 s each on 16 vCPUs (AMD EPYC, Intel Xeon).", "r²SCAN+rVV10 relaxation of a slab in our DFT code, 5 runs (126 to 270 atoms): 124 to 1,569 s each on 16 vCPUs (AMD EPYC).", "r²SCAN+rVV10 single point of a slab in our DFT code, 2 runs (270 atoms): 206 to 220 s each on 60 vCPUs (AMD EPYC).", "r²SCAN+rVV10 single point of a slab in our DFT code, 3 runs (126 to 144 atoms): 81 to 95 s each on 16 vCPUs (AMD EPYC).", "r²SCAN+rVV10 relaxation of the film that starts from the table's slab in our DFT code (144 atoms): 429 s on 16 vCPUs (Intel Xeon).", "r²SCAN+rVV10 single point of the film that starts from the table's slab in our DFT code (144 atoms): 163 s on 16 vCPUs (Intel Xeon).", "HSE06 band edges of Ta₂O₅, at listed points and over the zone, in our DFT code (14 atoms): 20 s on 16 vCPUs (AMD EPYC).", "HSE06 band edges of AlF₃, at listed points and over the zone, in our DFT code (8 atoms): 11 s on 16 vCPUs (AMD EPYC)."]}